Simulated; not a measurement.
{"formula": "BaSi2As2", "space_group": "P4_2mc", "property": "orbital make-up of the electronic states", "method": {"name": "r²SCAN+rVV10, with Löwdin's projections of the states", "program": "our DFT code", "known_error": "In our tests on 61 crystals, our DFT code and VASP agreed within 0.05 eV on a centre and 1 point on a share nine times in ten, but another choice of orbitals often changes a share by 10 to 60% of itself, and typically moves a centre by 0.1 eV, or by 0.3 for an early metal's d and 0.7 for a metal's p."}, "notes": ["Our DFT code projects the states on free atoms' orbitals, made orthogonal by Löwdin's method, and our own script averages over energy, so counts and shares are approximate.", "A shell's centre is the mean energy of the middle 80% of its filled states, over all its element's atoms, and its marks are the means around their 10% and 90% points. Its count includes its share of the bonds, so a formally empty shell has one too.", "Energies are from the valence-band top, and states are counted down to −17 eV. A shell may have gaps between its marks, so its centre is a mean and needn't be a level. Weight in a distant band can pull a mark far out, and the centre too.", "The shares of the highest filled and the lowest empty state are means over any states that are degenerate with them. Those within 0.3 eV can differ, since a flatter band nearby can outweigh that state.", "The rest of the states lies in shells that aren't named, such as most elements' outer s, or in no orbital, as between the atoms. Most metals' empty p shells aren't projected on, so their neighbours' counts and shares take in part of that weight.", "The empty d shell of Ba is projected on for the shares, and not for the counts.", "The d shell of Ba is wide enough to take in part of the neighbours' states, so its weight in the filled states can be too high.", "These states are calculated without spin–orbit coupling, which would split Ba 5p."], "caution": "The crystal's structure or ground state is in some doubt; see the notes after the results.", "structure": {"cell": {"a": 7.672, "c": 8.476}, "sites": [["Ba", "2a", 0, 0, 0], ["Ba", "2c", 0, 0.5, 0.026], ["Si", "4e", 0.163, 0.5, 0.6036], ["Si", "4e", 0.3374, 0.5, 0.3701], ["As", "8f", 0.2339, 0.2526, 0.755]], "relaxed_in": "r²SCAN+rVV10", "starting_structure": "a guess, made by putting other elements into another crystal's structure, and relaxing or resizing it with learned potentials"}, "values": {"filled_shells": {"Ba 5p": {"electrons_per_atom": 6.0, "centre_eV": -13.84, "lower_mark_eV": -14.4, "upper_mark_eV": -12.8}, "Si 3p": {"electrons_per_atom": 2.6, "centre_eV": null, "lower_mark_eV": null, "upper_mark_eV": -1.8}, "As 4s": {"electrons_per_atom": 1.7, "centre_eV": -10.73, "lower_mark_eV": -13.0, "upper_mark_eV": -5.3}, "As 4p": {"electrons_per_atom": 4.1, "centre_eV": -2.78, "lower_mark_eV": -6.7, "upper_mark_eV": -1.1}}, "shares_within_0.3_eV_of_the_valence_band_top_percent": {"As 4p": 90, "Ba 5d": 5, "As 4s": 1, "Si 3p": 1, "the rest": 2}, "shares_within_0.3_eV_of_the_conduction_band_bottom_percent": {"Ba 5d": 44, "Si 3p": 21, "As 4p": 13, "As 4s": 3, "the rest": 19}, "shares_of_the_highest_filled_state_percent": {"As 4p": 96, "Ba 5d": 1, "the rest": 3}, "shares_of_the_lowest_empty_state_percent": {"Ba 5d": 38, "Si 3p": 24, "As 4p": 17, "As 4s": 3, "the rest": 18}}, "ground_state": {"method": "r²SCAN+rVV10", "program": "our DFT code", "energy_above_hull_meV_per_atom": 1, "magnetic_order": "none"}, "notes_on_the_results": {"notes": ["Part of Si 3p lies far down, among the s bands, which pull its lower mark down to −10.6 eV, and can pull its centre too, which comes out at −4.55 eV, so neither is given as a value.", "The highest energy at which Ba 5p holds most of the states is −13.33 eV, with no empty range between that and the next filled states.", "The remaining notes are on the crystal's structure and ground state.", "In r²SCAN+rVV10, a gap as narrow as this crystal's is often half the real one, or less."]}, "run_times": {"this_property": ["Our DFT code, r²SCAN+rVV10 single point with density of states, 2 runs (20 atoms, 4×4×4 k-mesh, 448-point k-mesh for the density of states): 61 to 66 s each on 16 vCPUs (AMD EPYC).", "Of these, the runs added for the analysis of the shells (methods run: r²SCAN+rVV10) used 16 vCPU-minutes.", "Of these, the runs added for the analysis of the band edges (methods run: r²SCAN+rVV10) used 18 vCPU-minutes.", "A calculation may also rest on runs that weren't added for it."]}}